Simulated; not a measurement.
{"material": "R-3m Sb(0001) on Pnma GeS(100)", "family": "metals on semiconductors and insulators", "design": {"substrate": "GeS", "film": "Sb", "fit": 1}, "method": "One abrupt interface between two stoichiometric slabs in vacuum, at 0 K, with the film strained to the substrate. Each crystal was relaxed beforehand in r²SCAN+rVV10 in VASP. The learned potential PET-MAD ranked its faces and endings, and with D3 chose the arrangement, and but for a ferromagnet set the film's thinning and inner displacements and each slab's far face, which DFT holds as they are. r²SCAN+rVV10 in our DFT code (PAW, 480 eV, dipole correction) relaxed up to 6 Å on each side of the interface, and the same atoms of each slab alone, for up to three pairs of endings. The values are those of the pair with the highest work of separation less what its two cuts cost in the potential. Band edges are those of the unstrained bulk crystals in HSE06, plus any spin–orbit shift from r²SCAN in VASP, lined up by the atoms' potentials in each slab's middle, and followed to the interface along any field there.", "check_against_measurements": {"summary": "The barriers were compared with published measurements on 249 pairs, whatever face was measured and with a pair's two barriers related by its measured gap, and were 0.45 eV off for electrons and 0.53 for holes (root mean square), with the largest misses on wide gaps. Their differences between two substrates under one metal beat predicting none, though for electrons only narrowly without the gaps of over 5 eV, but those between two metals on one substrate didn't: they were 0.44 eV off against 0.38, though 70% of those measured at 0.2 eV or more had the right sign. The works were compared with those of 62 pairs, mostly from liquid drops on ceramics or glass and then raised by 28% (the median by which the solid metals' calculated surface energies exceed their liquids' measured surface tensions), and were 0.76 J/m² too high on average, most of all on nitrides, SiC and diamond, and their differences were worse than predicting none (1.04 against 0.54 J/m²). The dipole is unchecked. Where two metals' barriers were calculated to differ by 0.65 eV or more, the measured difference was typically a third of that, so a ranking of metals is the calculation's, and may not hold in real contacts. The 25 electron barriers that were calculated at 0.6 eV or less, with 1.5 eV or more for holes, were 0.5 eV too low on average. About a fifth of the library was added after this comparison: most of its magnets, ordered alloys and semimetals, every crystal of over 24 atoms, and those with Pr, Nd or a noble gas. Eleven electron barriers with those metals, seven of them Cr's, were then 0.77 eV off, or 0.43 without Cr on BN, which was 2.2 eV too low. Three more were stopped unfinished.", "properties": {"electron barrier": {"bar": "missed, with an error in a change of substrate of 0.63 eV, against a bar of 0.40 and 1.31 for predicting no change", "least_change_taken_as_resolved": "0.65 eV"}, "hole barrier": {"bar": "missed, with an error in a change of substrate of 0.80 eV, against a bar of 0.40 and 1.71 for predicting no change", "least_change_taken_as_resolved": "0.8 eV"}}, "failed": {"a barrier's change between two metals on one substrate": "an error of 0.44 eV, against a bar of 0.40 and 0.38 for predicting no change", "work of separation": "an error in a change of 1.04 J/m², against a bar of 0.45 and 0.54 for predicting no change"}}, "known_limit": "Against measurements of liquid metals on crystals with a gap, this method's works of separation did worse than predicting no change. They are those of ideal, clean faces, and can be many times the measured ones, above all on diamond, SiC and nitrides.", "warnings": ["Nothing tests whether the two crystals would react, or whether this interface could be grown. Other faces, endings or oxygen contents can give very different values."], "substrate": {"formula": "GeS", "space_group": "Pnma", "lattice_lengths_A": [10.519, 3.602, 4.409], "face": "(100)", "cells_in_the_ending": 1, "outer_planes_before_relaxing": "GeS, GeS at 2.5 Å", "hse06_gap_eV": 1.69, "spin_orbit_coupling_included": true, "bare_ionisation_energy_eV": 5.15, "bare_electron_affinity_eV": 3.47}, "film": {"formula": "Sb", "space_group": "R-3m", "lattice_lengths_A": [4.33, 4.33, 11.337], "face": "(0001)", "cells_in_the_ending": 1, "outer_planes_before_relaxing": "Sb, Sb at 1.5 Å", "bare_work_function_eV": 4.23}, "fit": "2 cells of Sb(0001) on 2 of GeS(100), with [1-210] along [001], in 31.8 Å² and 56 atoms; the film is strained by +1.8% and −3.9% in the plane and +1.6% along its normal", "values": {"electron_barrier_eV": 0.81, "hole_barrier_eV": 0.87, "work_of_separation_J_per_m2": 0.35, "shortest_distance_across_A": 3.37, "interface_dipole_eV": -0.05}, "standard_errors": {}, "definitions": {"electron_barrier_eV": "The substrate's conduction edge less the Fermi level.", "hole_barrier_eV": "The Fermi level less the substrate's valence edge.", "work_of_separation_J_per_m2": "The energy to part the interface into two relaxed slabs, with the film still strained.", "shortest_distance_across_A": "The shortest distance between an atom of the substrate and one of the film.", "interface_dipole_eV": "How far joining raises the film's levels against the substrate's, from where a common vacuum level puts them."}, "search": ["the learned potential PET-MAD, with D3's dispersion, relaxed 32 placings, and has a work of separation of 0.34 J/m² for this one", "GeS ends, before relaxing and in one cell of its face, in GeS, GeS at 2.5 Å", "Sb ends, before relaxing and in one cell of its face, in Sb, Sb at 1.5 Å"], "other_endings": [], "bonding": "shortest distance across 3.37 Å (Sb–Ge, the film's atom first); contacts within 1.17 times their covalent radii and 0.7 Å of both atoms' shortest: none", "structure": {"cell_A": [[0.0, 4.409, 0.0], [-7.204, 0.0, 0.0], [0.0, 0.0, 53.76]], "symbols": "Ge S S Ge Ge S S Ge Ge S S Ge Ge S S Ge Ge S S Ge Ge S S Ge Ge S S Ge Ge S S Ge Ge S S Ge Ge S S Ge Sb Sb Sb Sb Sb Sb Sb Sb Sb Sb Sb Sb Sb Sb Sb Sb", "substrate_atoms": 40, "positions_from_the_learned_potential_A": [[-0.9, 2.65, 6.77], [-2.7, 4.25, 7.08], [-0.9, 2.06, 9.12], [-2.7, 0.46, 9.42], [-0.9, 3.83, 12.14], [-2.7, 2.24, 12.43], [-0.9, 0.03, 14.5], [-2.7, 1.63, 14.8], [-0.9, 2.78, 17.4], [-2.7, 4.38, 17.69], [-0.9, 2.17, 19.76], [-2.7, 0.58, 20.06], [-0.9, 3.83, 22.66], [-2.7, 2.24, 22.95], [-0.9, 0.03, 25.02], [-2.7, 1.63, 25.32], [-0.91, 2.68, 28.04], [-2.71, 4.29, 28.34], [-0.9, 2.1, 30.41], [-2.7, 0.49, 30.69], [-4.5, 2.65, 6.77], [-6.3, 4.25, 7.08], [-4.5, 2.06, 9.12], [-6.3, 0.46, 9.42], [-4.5, 3.83, 12.14], [-6.3, 2.24, 12.43], [-4.5, 0.03, 14.5], [-6.3, 1.63, 14.8], [-4.5, 2.78, 17.4], [-6.3, 4.38, 17.69], [-4.5, 2.17, 19.76], [-6.3, 0.58, 20.06], [-4.5, 3.83, 22.66], [-6.3, 2.24, 22.95], [-4.5, 0.03, 25.02], [-6.3, 1.63, 25.32], [-4.51, 2.68, 28.04], [-6.31, 4.28, 28.29], [-4.51, 2.08, 30.41], [-6.31, 0.46, 30.67], [-4.33, 1.09, 46.99], [-3.17, 3.29, 45.46], [-2.05, 1.09, 43.1], [-0.9, 3.29, 41.58], [-3.27, 3.29, 39.29], [-2.12, 1.08, 37.77], [-4.6, 1.09, 35.42], [-3.44, 3.3, 33.87], [-0.73, 3.29, 46.99], [-6.77, 1.09, 45.46], [-5.65, 3.29, 43.1], [-4.5, 1.09, 41.58], [-6.87, 1.09, 39.29], [-5.72, 3.29, 37.77], [-1.01, 3.31, 35.42], [-7.05, 1.1, 33.91]], "relaxed_positions_A": [[-0.9, 2.65, 6.77], [-2.7, 4.25, 7.08], [-0.9, 2.06, 9.12], [-2.7, 0.46, 9.42], [-0.9, 3.83, 12.14], [-2.7, 2.24, 12.43], [-0.9, 0.03, 14.5], [-2.7, 1.63, 14.8], [-0.9, 2.78, 17.4], [-2.7, 4.38, 17.69], [-0.9, 2.17, 19.76], [-2.7, 0.58, 20.06], [-0.9, 3.83, 22.66], [-2.7, 2.24, 22.95], [-0.9, 0.03, 25.02], [-2.7, 1.63, 25.32], [-0.9, 2.69, 28.03], [-2.71, 4.3, 28.33], [-0.89, 2.11, 30.39], [-2.69, 0.51, 30.67], [-4.5, 2.65, 6.77], [-6.3, 4.25, 7.08], [-4.5, 2.06, 9.12], [-6.3, 0.46, 9.42], [-4.5, 3.83, 12.14], [-6.3, 2.24, 12.43], [-4.5, 0.03, 14.5], [-6.3, 1.63, 14.8], [-4.5, 2.78, 17.4], [-6.3, 4.38, 17.69], [-4.5, 2.17, 19.76], [-6.3, 0.58, 20.06], [-4.5, 3.83, 22.66], [-6.3, 2.24, 22.95], [-4.5, 0.03, 25.02], [-6.3, 1.63, 25.32], [-4.51, 2.7, 28.03], [-6.31, 4.3, 28.29], [-4.51, 2.1, 30.4], [-6.3, 0.48, 30.66], [-4.33, 1.09, 46.99], [-3.17, 3.3, 45.47], [-2.05, 1.09, 43.1], [-0.91, 3.3, 41.59], [-3.27, 3.3, 39.29], [-2.13, 1.09, 37.76], [-4.6, 1.08, 35.4], [-3.45, 3.29, 33.84], [-0.73, 3.29, 46.99], [-6.77, 1.09, 45.47], [-5.66, 3.3, 43.1], [-4.51, 1.09, 41.59], [-6.88, 1.09, 39.29], [-5.73, 3.29, 37.75], [-1.02, 3.32, 35.41], [-7.05, 1.11, 33.88]], "largest_force_eV_per_A": 0.024}, "run_times": ["structure search with the learned potential PET-MAD and D3 (56 atoms): 77 s on 16 vCPUs (AMD EPYC).", "r²SCAN+rVV10 potentials and edges of a bulk crystal in our DFT code (8 atoms): 6 s on 16 vCPUs (Intel Xeon).", "HSE06 band edges of a bulk crystal in our DFT code (8 atoms): 6 s on 16 vCPUs (AMD EPYC).", "r²SCAN+rVV10 relaxation of a slab in our DFT code, 3 runs (16 to 56 atoms): 18 to 45 s each on 16 vCPUs (AMD EPYC, Intel Xeon).", "r²SCAN+rVV10 single point of a slab in our DFT code, 3 runs (16 to 56 atoms): 17 to 97 s each on 16 vCPUs (AMD EPYC, Intel Xeon)."]}